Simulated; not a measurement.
{"formula": "Ba3Eu2Si2N6", "space_group": "C2/c", "property": "orbital make-up of the electronic states", "method": {"name": "r²SCAN, with Löwdin's projections of the states", "program": "our DFT code", "known_error": "In our tests on 61 crystals, our DFT code and VASP agreed within 0.05 eV on a centre and 1 point on a share nine times in ten, but another choice of orbitals often changes a share by 10 to 60% of itself, and typically moves a centre by 0.1 eV, or by 0.3 for an early metal's d and 0.7 for a metal's p."}, "notes": ["Our DFT code projects the states on free atoms' orbitals, made orthogonal by Löwdin's method, and our own script averages over energy, so counts and shares are approximate.", "A shell's centre is the mean energy of the middle 80% of its filled states, over all its element's atoms, and its marks are the means around their 10% and 90% points. Its count includes its share of the bonds, so a formally empty shell has one too.", "What a shell has below the lowest energy that is counted, as in the 2s bands of N, O and F, is left out, so its count can be short.", "Energies are from the valence-band top, and states are counted down to −12 eV, or −17 for Ba 5p. A shell may have gaps between its marks, so its centre is a mean and needn't be a level. Weight in a distant band can pull a mark far out, and the centre too.", "The shares of the highest filled and the lowest empty state are means over any states that are degenerate with them. Those within 0.3 eV can differ, since a flatter band nearby can outweigh that state.", "The rest of the states lies in shells that aren't named, such as most elements' outer s, or in no orbital, as between the atoms. Most metals' empty p shells aren't projected on, so their neighbours' counts and shares take in part of that weight.", "The empty d shell of Ba is projected on for the shares, and not for the counts.", "The d shells of Ba and Eu are wide enough to take in part of the neighbours' states, so their weight in the filled states can be too high.", "These states are calculated without spin–orbit coupling, which would split Ba 5p and Eu 4f.", "The remaining notes are on the crystal's structure and ground state.", "r²SCAN can make the volume of a compound of divalent Eu 5% too small.", "r²SCAN puts europium's filled 4f states too high, so the real gap may be much wider than r²SCAN's.", "r²SCAN can choose the wrong magnetic order, or give one to a crystal that really has none."], "values": {"filled_shells": {"Ba 5p": {"electrons_per_atom": 5.9, "centre_eV": -13.99, "lower_mark_eV": -15.2, "upper_mark_eV": -13.0}, "Eu 5d": {"electrons_per_atom": 1.2, "centre_eV": -3.42, "lower_mark_eV": -5.8, "upper_mark_eV": -1.3}, "Eu 4f": {"electrons_per_atom": 6.8, "centre_eV": -0.32, "lower_mark_eV": -0.6, "upper_mark_eV": -0.1}, "Si 3p": {"electrons_per_atom": 1.1, "centre_eV": -5.21, "lower_mark_eV": -6.1, "upper_mark_eV": -3.8}, "N 2p": {"electrons_per_atom": 4.4, "centre_eV": -3.6, "lower_mark_eV": -6.2, "upper_mark_eV": -2.3}}, "shares_within_0.3_eV_of_the_valence_band_top_percent": {"Eu 4f": 95, "N 2p": 2, "Ba 5d": 1, "Eu 5d": 1, "the rest": 1}, "shares_within_0.3_eV_of_the_conduction_band_bottom_percent": {"Eu 5d": 27, "Eu 4f": 25, "Ba 5d": 20, "N 2p": 9, "Si 3p": 1, "the rest": 18}, "shares_of_the_highest_filled_state_percent": {"Eu 4f": 88, "N 2p": 8, "Eu 5d": 2, "Ba 5d": 1, "the rest": 1}, "shares_of_the_lowest_empty_state_percent": {"Eu 4f": 58, "Eu 5d": 16, "Ba 5d": 7, "N 2p": 3, "the rest": 16}, "other_spins_edge_below_the_valence_band_top_eV": 1.78, "other_spins_edge_above_the_conduction_band_bottom_eV": 0.03, "top_and_bottom_have_opposite_spins": false}, "structure": {"cell": {"a": 10.162, "b": 6.914, "c": 13.482, "beta": 101.71}, "sites": [["Ba", "4e", 0, 0.0962, 0.25], ["Ba", "8f", 0.0622, 0.2346, 0.9945], ["Eu", "8f", 0.1544, 0.4372, 0.7149], ["Si", "8f", 0.222, 0.3526, 0.4229], ["N", "8f", 0.0655, 0.4511, 0.3721], ["N", "8f", 0.1633, 0.0964, 0.654], ["N", "8f", 0.2135, 0.0939, 0.4454]], "relaxed_in": "r²SCAN", "starting_structure": "a guess, made by putting other elements into another crystal's structure, and relaxing or resizing it with learned potentials"}, "ground_state": {"method": "r²SCAN", "program": "our DFT code", "energy_above_hull_meV_per_atom": 16, "magnetic_order": "ferromagnetic"}, "notes_on_the_results": {"notes": ["The highest energy at which Ba 5p holds most of the states is −13.16 eV, and the next band begins 5.40 eV above that."]}, "run_times": {"this_property": ["Our DFT code, r²SCAN single point with density of states, 2 runs (26 atoms, 75 k-points, 500-point k-mesh for the density of states, spin-polarised): 4.5 to 8.4 min each on 16 vCPUs (Intel Xeon).", "Of these, the runs added for the analysis of the shells (methods run: r²SCAN) used 71 vCPU-minutes.", "Of these, the runs added for the analysis of the band edges (methods run: r²SCAN) used 2.2 vCPU-hours.", "A calculation may also rest on runs that weren't added for it."]}}